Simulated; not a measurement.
{"material": "P-3m1 SnS₂(0001) on P6₃mc AlN(0001)A", "family": "junctions of semiconductors and insulators", "design": {"substrate": "AlN", "film": "SnS2", "fit": 1}, "method": "One abrupt interface between two stoichiometric slabs in vacuum, at 0 K, with the film strained to the substrate. Indices are on the axes of each space group's standard setting. Each crystal was relaxed beforehand in r²SCAN+rVV10 in VASP. The learned potential PET-MAD ranked its faces and endings, and with D3 chose the arrangement, and but for magnetic metals and some other magnets set the film's thinning and inner displacements and each slab's far face, which DFT holds as they are. r²SCAN+rVV10 in our DFT code (PAW, 480 eV, dipole correction) relaxed up to 6 Å on each side of the interface, and the same atoms of each slab alone, for up to three pairs of endings. The values are those of the pair with the highest work of separation less the cost of its two cuts, which is the potential's less what the bare slabs gain in DFT. Band edges are those of the unstrained bulk crystals in HSE06, plus any spin–orbit shift from r²SCAN in VASP, lined up by the atoms' potentials in each slab's middle, and followed to the interface along any field there.", "check_against_measurements": {"summary": "The valence offsets were compared with published measurements on 103 pairs, whatever face was measured, and the conduction offsets on 40, many of them derived from measured gaps. They were 0.91 and 0.93 eV off (root mean square). Half of the valence offsets were within 0.38 eV, but 19 missed by over 1 eV, and the worst by 3.9 eV. Sorted afterwards, those with a face that is said to be made neutral by a partly filled plane, or with a warning of a field, did no better than predicting no change, and those with a gap of over 6 eV were about 1.2 eV off. The work and the dipole are unchecked. About a fifth of the library was added after this comparison: most of its magnets, ordered alloys and semimetals, every crystal of over 24 atoms, and those with Pr, Nd or a noble gas.", "properties": {"valence offset": {"bar": "missed, with a mean error in a change of 0.92 eV, against a bar of 0.35 and 1.76 for predicting no change", "least_change_taken_as_resolved": "0.95 eV"}, "conduction offset": {"bar": "missed, with a mean error in a change of 0.70 eV, against a bar of 0.35 and 1.42 for predicting no change", "least_change_taken_as_resolved": "0.95 eV"}}}, "warnings": ["Nothing tests how far the two crystals would react in time, or whether this interface could be grown. Other faces, endings or oxygen contents can give very different values."], "caution": "Some of these results are doubtful; see the notes after them.", "substrate": {"formula": "AlN", "space_group": "P6_3mc", "lattice_lengths_A": [3.102, 3.102, 4.972], "face": "(0001)A", "cells_in_the_ending": 4, "outer_planes_before_relaxing": "N, Al₄ at 1.9 Å, N₄ at 2.5 Å", "on_the_relaxed_bare_face": "each element's outermost atom lies at a depth of 0.0 Å for N and 1.1 Å for Al", "hse06_gap_eV": 5.64, "r2scan_rvv10_gap_without_spin_orbit_coupling_eV": 4.88, "spin_orbit_coupling_included": false, "bare_ionisation_energy_eV": 8.2, "bare_electron_affinity_eV": 2.55}, "film": {"formula": "SnS2", "space_group": "P-3m1", "lattice_lengths_A": [3.664, 3.664, 5.928], "face": "(0001)", "cells_in_the_ending": 1, "outer_planes_before_relaxing": "S, Sn at 1.5 Å, S at 2.9 Å", "on_the_relaxed_bare_face": "each element's outermost atom lies at a depth of 0.0 Å for S and 1.5 Å for Sn", "note": "The lattice lengths are the unstrained crystal's, and the bare levels the strained film's.", "hse06_gap_eV": 2.28, "r2scan_rvv10_gap_without_spin_orbit_coupling_eV": 1.69, "spin_orbit_coupling_included": true, "bare_ionisation_energy_eV": 7.23, "bare_electron_affinity_eV": 4.94}, "fit": "3 cells of SnS₂(0001) on 4 of AlN(0001)A, with [01-10] along [11-20], in 33.3 Å² and 108 atoms; the film is strained by −2.2% and −2.2% in the plane and +2.6% along its normal", "values": {"valence_offset_eV": 1.54, "conduction_offset_eV": -1.82, "work_of_separation_J_per_m2": 1.03, "shortest_distance_across_A": 1.64, "interface_dipole_eV": 0.57, "alignment": "straddling (type I), with the lower conduction edge in SnS₂ and the higher valence edge in SnS₂"}, "standard_errors": {"valence_offset_eV": 0.15, "conduction_offset_eV": 0.15, "interface_dipole_eV": 0.15}, "definitions": {"valence_offset_eV": "The film's valence edge less the substrate's.", "conduction_offset_eV": "The film's conduction edge less the substrate's.", "work_of_separation_J_per_m2": "The energy to part the interface into two relaxed slabs, with the film still strained.", "shortest_distance_across_A": "The shortest distance between an atom of the substrate and one of the film.", "interface_dipole_eV": "How far joining raises the film's levels against the substrate's, from where a common vacuum level puts them.", "standard_errors": "Rough allowances for tied endings, a field in a slab, charge in r²SCAN's bands or a semimetal's gap on the k-mesh. They aren't statistical, and leave out the method's own error."}, "search": ["the learned potential PET-MAD, with D3's dispersion, relaxed 32 placings of 2 pairs of endings, and has a work of separation of 1.47 J/m² for this one", "AlN(0001)A is made neutral by a partly filled outer plane, and ends, before relaxing and in 4 cells of its face, in N, Al₄ at 1.9 Å, N₄ at 2.5 Å", "SnS₂ ends, before relaxing and in one cell of its face, in S, Sn at 1.5 Å, S at 2.9 Å"], "other_endings": ["in the same DFT with AlN ending in Al₃, N₄ at 0.6 Å, Al₄ at 2.5 Å, which ranks 0.11 J/m² behind: valence offset −0.53 eV, conduction offset −3.89 eV, dipole +0.87 eV and work of separation 0.64 J/m², with a bare ionisation energy of 5.82 eV for AlN and S–Al nearest across (its joined cell's furthest atom, of Al, moved 0.17 Å; less sure, for a field in a slab, next to no gap in the joined cell and states deep in a bare slab's gap)"], "bonding": "shortest distance across 1.64 Å (S–N, the film's atom first); contacts within 1.17 times their covalent radii and 0.7 Å of both atoms' shortest: S–N 3.0 per nm² at 1.64 Å, Sn–N 3.0 per nm² at 2.10 Å, S–Al 6.0 per nm² at 2.30–2.33 Å", "structure": {"cell_A": [[6.203, 0.0, 0.0], [-3.102, 5.372, 0.0], [0.0, 0.0, 57.6]], "symbols": "N N N Al Al Al Al N N N N Al Al Al Al N N N N Al Al Al Al N N N N Al Al Al Al N N N N Al Al Al Al N N N N Al Al Al Al N N N N Al Al Al Al N N N N Al Al Al Al N N N N Al Al Al Al N S Sn S S Sn S S Sn S S Sn S S Sn S S Sn S S Sn S S Sn S S Sn S S Sn S S Sn S S Sn S", "substrate_atoms": 72, "positions_from_the_learned_potential_A": [[3.12, 3.59, 6.96], [1.55, 0.87, 6.97], [-0.03, 3.59, 6.96], [1.55, 4.23, 7.5], [2.89, 1.91, 7.5], [-1.55, 4.48, 7.41], [0.21, 1.91, 7.5], [1.55, 4.5, 9.35], [3.12, 1.78, 9.35], [-1.55, 4.48, 9.38], [-0.02, 1.78, 9.35], [4.65, 0.89, 9.95], [3.13, 3.59, 9.93], [1.55, 0.87, 9.93], [-0.03, 3.59, 9.93], [4.65, 0.9, 11.82], [3.1, 3.58, 11.82], [1.55, 0.9, 11.82], [0.0, 3.58, 11.82], [1.55, 4.48, 12.41], [3.1, 1.79, 12.41], [-1.55, 4.48, 12.41], [0.0, 1.79, 12.41], [1.55, 4.48, 14.31], [3.1, 1.79, 14.31], [-1.55, 4.48, 14.31], [0.0, 1.79, 14.31], [4.65, 0.9, 14.9], [3.1, 3.58, 14.9], [1.55, 0.9, 14.9], [0.0, 3.58, 14.9], [4.65, 0.9, 16.8], [3.1, 3.58, 16.8], [1.55, 0.9, 16.8], [0.0, 3.58, 16.8], [1.55, 4.48, 17.38], [3.1, 1.79, 17.38], [-1.55, 4.48, 17.38], [0.0, 1.79, 17.38], [1.55, 4.48, 19.28], [3.1, 1.79, 19.28], [-1.55, 4.48, 19.28], [0.0, 1.79, 19.28], [4.65, 0.9, 19.87], [3.1, 3.58, 19.87], [1.55, 0.9, 19.87], [0.0, 3.58, 19.87], [4.65, 0.9, 21.77], [3.1, 3.58, 21.77], [1.55, 0.9, 21.77], [0.0, 3.58, 21.77], [1.55, 4.48, 22.36], [3.1, 1.79, 22.36], [-1.55, 4.48, 22.36], [0.0, 1.79, 22.36], [1.57, 4.48, 24.27], [3.09, 1.78, 24.28], [-1.55, 4.48, 24.28], [-0.0, 1.8, 24.27], [4.65, 0.9, 24.82], [3.1, 3.57, 24.81], [1.53, 0.9, 24.82], [0.02, 3.59, 24.8], [4.65, 0.92, 26.76], [3.12, 3.55, 26.76], [1.5, 0.88, 26.77], [0.05, 3.62, 26.7], [1.6, 4.5, 27.26], [3.07, 1.76, 27.27], [-1.53, 4.46, 27.2], [-0.03, 1.84, 27.34], [-0.24, 2.33, 29.14], [-1.77, 5.01, 50.64], [0.3, 5.02, 49.14], [-0.73, 3.22, 47.65], [-1.77, 5.01, 44.6], [0.3, 5.01, 43.11], [-0.74, 3.22, 41.61], [-1.77, 5.01, 38.52], [0.3, 5.01, 37.02], [-0.74, 3.22, 35.53], [-1.8, 5.07, 32.62], [0.34, 5.01, 31.28], [-1.03, 3.72, 29.46], [4.44, 1.43, 50.64], [0.3, 1.43, 49.14], [2.37, 5.01, 47.65], [4.43, 1.43, 44.6], [0.3, 1.43, 43.11], [2.36, 5.01, 41.61], [4.43, 1.43, 38.52], [0.3, 1.43, 37.02], [2.36, 5.01, 35.53], [4.6, 1.42, 32.57], [0.36, 1.32, 30.88], [2.21, 4.75, 29.55], [1.34, 3.22, 50.64], [3.4, 3.22, 49.14], [2.37, 1.43, 47.65], [1.33, 3.22, 44.6], [3.4, 3.22, 43.11], [2.36, 1.42, 41.61], [1.33, 3.22, 38.52], [3.4, 3.22, 37.02], [2.36, 1.42, 35.53], [1.26, 3.07, 32.56], [3.39, 3.19, 31.27], [2.68, 1.44, 29.57]], "relaxed_positions_A": [[3.12, 3.59, 6.96], [1.55, 0.87, 6.97], [-0.03, 3.59, 6.96], [1.55, 4.23, 7.5], [2.89, 1.91, 7.5], [-1.55, 4.48, 7.41], [0.21, 1.91, 7.5], [1.55, 4.5, 9.35], [3.12, 1.78, 9.35], [-1.55, 4.48, 9.38], [-0.02, 1.78, 9.35], [4.65, 0.89, 9.95], [3.13, 3.59, 9.93], [1.55, 0.87, 9.93], [-0.03, 3.59, 9.93], [4.65, 0.9, 11.82], [3.1, 3.58, 11.82], [1.55, 0.9, 11.82], [0.0, 3.58, 11.82], [1.55, 4.48, 12.41], [3.1, 1.79, 12.41], [-1.55, 4.48, 12.41], [0.0, 1.79, 12.41], [1.55, 4.48, 14.31], [3.1, 1.79, 14.31], [-1.55, 4.48, 14.31], [0.0, 1.79, 14.31], [4.65, 0.9, 14.9], [3.1, 3.58, 14.9], [1.55, 0.9, 14.9], [0.0, 3.58, 14.9], [4.65, 0.9, 16.8], [3.1, 3.58, 16.8], [1.55, 0.9, 16.8], [0.0, 3.58, 16.8], [1.55, 4.48, 17.38], [3.1, 1.79, 17.38], [-1.55, 4.48, 17.38], [0.0, 1.79, 17.38], [1.55, 4.48, 19.28], [3.1, 1.79, 19.28], [-1.55, 4.48, 19.28], [0.0, 1.79, 19.28], [4.65, 0.9, 19.87], [3.1, 3.58, 19.87], [1.55, 0.9, 19.87], [0.0, 3.58, 19.87], [4.65, 0.9, 21.77], [3.1, 3.58, 21.77], [1.55, 0.9, 21.77], [0.0, 3.58, 21.77], [1.55, 4.48, 22.36], [3.1, 1.79, 22.36], [-1.55, 4.48, 22.36], [0.0, 1.79, 22.36], [1.56, 4.49, 24.25], [3.09, 1.78, 24.26], [-1.55, 4.47, 24.26], [-0.01, 1.79, 24.25], [4.65, 0.9, 24.85], [3.1, 3.57, 24.83], [1.53, 0.89, 24.85], [0.01, 3.59, 24.83], [4.64, 0.92, 26.75], [3.1, 3.55, 26.74], [1.5, 0.88, 26.78], [0.04, 3.61, 26.71], [1.58, 4.5, 27.32], [3.07, 1.77, 27.33], [-1.54, 4.45, 27.28], [-0.02, 1.83, 27.39], [-0.18, 2.32, 29.19], [-1.71, 4.98, 50.81], [0.36, 4.98, 49.32], [-0.67, 3.19, 47.83], [-1.71, 4.97, 44.78], [0.36, 4.97, 43.28], [-0.68, 3.18, 41.79], [-1.71, 4.97, 38.69], [0.36, 4.97, 37.2], [-0.68, 3.18, 35.7], [-1.76, 5.01, 32.71], [0.4, 5.0, 31.38], [-0.98, 3.72, 29.47], [4.5, 1.4, 50.81], [0.36, 1.4, 49.32], [2.43, 4.98, 47.83], [4.49, 1.39, 44.78], [0.36, 1.39, 43.28], [2.42, 4.97, 41.79], [4.49, 1.39, 38.69], [0.36, 1.39, 37.2], [2.42, 4.97, 35.7], [4.67, 1.47, 32.64], [0.41, 1.32, 30.94], [2.29, 4.77, 29.53], [1.4, 3.19, 50.81], [3.46, 3.19, 49.32], [2.43, 1.4, 47.83], [1.39, 3.18, 44.78], [3.46, 3.18, 43.28], [2.42, 1.39, 41.79], [1.39, 3.18, 38.69], [3.46, 3.18, 37.2], [2.42, 1.39, 35.7], [1.33, 3.04, 32.65], [3.43, 3.18, 31.3], [2.72, 1.42, 29.58]], "largest_force_eV_per_A": 0.078}, "notes_on_the_results": {"warnings": ["The slab of AlN carries a field, by which its levels are put 0.97 eV lower at the interface than in its middle. The values are less sure for that.", "Alone, the slab of AlN has states deep in its gap, as a face that isn't fully reconstructed does. Its bare levels, the dipole and the work may therefore be far from a real surface's, and so may the line-up where the crystals hardly bond.", "The joined cell has next to no gap in r²SCAN, so the offsets depend on how the states there are filled.", "Alone, the slab of AlN has rearranged, moving an atom of N by 1.9 Å. Its bare levels are that slab's, and the work is measured against it."]}, "run_times": ["structure search with the learned potential PET-MAD and D3 (108 atoms): 308 s on 16 vCPUs (AMD EPYC).", "r²SCAN+rVV10 potentials and edges of a bulk crystal in our DFT code, 2 runs (3 to 4 atoms): 4 s each on 16 vCPUs (AMD EPYC).", "HSE06 band edges of a bulk crystal in our DFT code, 2 runs (3 to 4 atoms): 7 to 8 s each on 16 vCPUs (Intel Xeon).", "r²SCAN+rVV10 relaxation of a slab in our DFT code, 5 runs (36 to 108 atoms): 37 to 591 s each on 16 vCPUs (AMD EPYC, Intel Xeon).", "r²SCAN+rVV10 single point of a slab in our DFT code, 5 runs (36 to 108 atoms): 24 to 238 s each on 16 vCPUs (AMD EPYC, Intel Xeon)."]}